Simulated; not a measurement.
{"subject": "Diffusion of Zr along the (11-21)[1-100] symmetric tilt boundary of Ru (hcp)", "series": ["Solutes and the host's own atoms diffusing along the (11-21)[1-100] symmetric tilt boundary of Ru (hcp), in which the moving element changes", "Diffusion of Zr along grain boundaries of Ru (hcp), in which the boundary changes", "Diffusion of Zr along the (11-21)[1-100] symmetric tilt boundary of metals, in which the host changes"], "method": "Plane-wave PAW r²SCAN, at a cutoff of 450 eV, with no spin–orbit coupling, zero-point energy, tunnelling or entropy. The periodic cell has 160 sites and one defect, 9.4 Å from its images. Its size is fixed, as are the atoms at its second boundary, 12.9 Å away. The perfect crystal's cell has 96 sites, and meshes that are about as dense. A learned potential proposed the defect's forms and the hops between them, some of several atoms at once, within about 4.5 Å of the boundary. An optimiser of ours then relaxed on r²SCAN's forces the forms that might be lowest, and the forms and saddles of the lowest routes, aiming at 0.03 eV/Å, on 5 k-points and with a Gaussian smearing of 0.25 eV. Those runs had no spin. It passed by those of the host's hops that the potential, corrected by the case's DFT results, put about 0.3 eV or more under their route's top. Hops in which atoms pass from site to site in a ring round the cell were left out. Each relaxed hop was traced from end to end, in steps that move no atom by more than about 1 Å, so a short one may have no points but its ends and its top. No frequencies were calculated. Each energy is a single point on 29 k-points, with a search for lower electronic states, extrapolated from a smearing of 0.15 eV. There the program solves a few k-points and interpolates to the rest, and the search's trials take a coarser mesh. The other methods are such single points on r²SCAN's deciding structures, on 29 k-points, scaled to their own volume of Ru: PBEsol (360 eV, lengths × 0.9954) and RPBE (360 eV, lengths × 1.0116). Lengths, charges and moments are r²SCAN's. A route is a chain of hops that carries Zr on without end, at least partly along the named direction, and its migration barrier is its highest point over that defect's lowest form. A guest and its vacancy or extra atom travel together, within about half the cell's width, so routes on which they part are left out. Each activation energy counts from the lowest state in its own cell, so where the boundary binds the mover it can have a higher one than the crystal and still carry more. An activation energy adds the cost of forming that defect from the lowest state of Zr in the same cell, with the host's atoms taken from or given to the perfect crystal.", "known_errors": "In random cases without a gap, a second search, twice as hard and on another potential, changed the easiest direction's value by 0.03 eV on average (2% of the mean value), and by over 0.1 eV in 4 of 32, and the other direction's by 0.02 eV on average (1% of the mean value), and by over 0.1 eV in 3 of 32. In tests, mostly of metals' grain boundaries, a new search in a cell of about twice the area changed the easiest direction's value by 0.15 eV on average (8% of the mean value), and by over 0.1 eV in 7 of 12, and the other direction's by 0.13 eV on average (6% of the mean value), and by over 0.1 eV in 3 of 11. One ordered boundary or interface at 0 K isn't a real one, which is more disordered and has many routes.", "lab_check": "This sort missed its lab check, of activation energies in metals. Differences between guests in one metal were off by 0.41 eV, or 148% of their measured size. Differences between metals' self-diffusion were off by 0.50 eV, or 54% of their measured size. Most guests' measurements are of the triple product, which includes segregation, and were compared with the route's top over the guest in the perfect crystal. The median of three of our higher-energy boundaries stood for a polycrystal. Each was taken in its easiest direction, though a real polycrystal needs the harder ones too.", "clean_boundary": {"method": "r²SCAN", "crystal": "hcp", "disorientation_deg": 35.21, "energy_J_m2": 0.995, "excess_volume_A": 0.05, "work_of_separation_J_m2": 6.13, "roomiest_hole_radius_A": 1.89, "roomiest_hole_radius_in_the_bulk_A": 1.89, "repeat_in_coincidence_cells": 1, "found_by": "A search of 2,897 trials on interatomic potentials, ranked by the learned PET-MAD, varied the grains' slide, the boundary's number of atoms and its repeat, at the crystal's composition. r²SCAN relaxed the lowest candidates, and this is the lowest of those that ended soundly, or the simplest that ties with it."}, "in_the_perfect_crystal": [{"defect": "Zr on a site", "searched": {"PET-MAD": {"starts": 5, "forms": 1}, "r²SCAN": {"forms": 1}}, "forms": [{"form": "A", "Zr": {"neighbours_A": {"Ru": [2.71, 2.71, 2.71, 2.71, 2.71, 2.71, 2.76, 2.76, 2.76, 2.77, 2.77, 2.77]}, "next_atom_beyond_those_A": 3.77, "Voronoi_volume_A3": 14.5, "from_the_nearest_Ru_site_A": 0.0, "Bader_charge_e": 1.58}, "over_the_lowest_form_eV": {"r²SCAN": 0.0}}], "lowest_form_over_the_lowest_state_of_Zr_here_eV": {"r²SCAN": 0.0, "PBEsol": 0.0, "RPBE": 0.0}}, {"defect": "Zr in place of Ru, with one Ru vacancy", "searched": {"PET-MAD": {"starts": 40, "forms": 10, "paths": 38}, "r²SCAN": {"forms": 4, "paths": 3}}, "forms": [{"form": "A", "Zr": {"neighbours_A": {"Ru": [2.63, 2.63, 2.66, 2.66, 2.77, 2.77, 2.81, 2.89, 2.89, 2.89, 2.89]}, "next_atom_beyond_those_A": 3.56, "Voronoi_volume_A3": 16.4, "from_the_nearest_Ru_site_A": 0.29, "Bader_charge_e": 1.59}, "emptiest_Ru_site_before_it_was_emptied": {"neighbours_A": {"Ru": [2.64, 2.64, 2.64, 2.64, 2.64, 2.64, 2.7, 2.7, 2.7, 2.7, 2.7, 2.7]}, "next_atom_beyond_those_A": 3.78, "Voronoi_volume_A3": 13.5}, "nearest_atom_to_that_site_now_A": 2.35, "Zr_to_that_A": 2.35, "over_the_lowest_form_eV": {"r²SCAN": 0.0}}, {"form": "B", "Zr": {"neighbours_A": {"Ru": [2.65, 2.65, 2.68, 2.7, 2.72, 2.72, 2.81, 2.81, 2.86, 2.86, 2.99]}, "next_atom_beyond_those_A": 3.56, "Voronoi_volume_A3": 16.2, "from_the_nearest_Ru_site_A": 0.24, "Bader_charge_e": 1.58}, "emptiest_Ru_site_before_it_was_emptied": {"neighbours_A": {"Ru": [2.64, 2.64, 2.64, 2.64, 2.64, 2.64, 2.7, 2.7, 2.7, 2.7, 2.7, 2.7]}, "next_atom_beyond_those_A": 3.78, "Voronoi_volume_A3": 13.5}, "nearest_atom_to_that_site_now_A": 2.46, "Zr_to_that_A": 2.46, "over_the_lowest_form_eV": {"r²SCAN": 0.1}}, {"form": "C", "Zr": {"neighbours_A": {"Ru": [2.71, 2.71, 2.71, 2.71, 2.71, 2.72, 2.76, 2.76, 2.77, 2.77, 2.77, 2.77]}, "next_atom_beyond_those_A": 3.77, "Voronoi_volume_A3": 14.5, "from_the_nearest_Ru_site_A": 0.01, "Bader_charge_e": 1.57}, "emptiest_Ru_site_before_it_was_emptied": {"neighbours_A": {"Ru": [2.64, 2.64, 2.64, 2.64, 2.64, 2.64, 2.7, 2.7, 2.7, 2.7, 2.7, 2.7]}, "next_atom_beyond_those_A": 3.78, "Voronoi_volume_A3": 13.5}, "nearest_atom_to_that_site_now_A": 2.61, "Zr_to_that_A": 4.68, "over_the_lowest_form_eV": {"r²SCAN": 0.42}}], "lowest_form_over_the_lowest_state_of_Zr_here_eV": {"r²SCAN": 2.4, "PBEsol": 2.6, "RPBE": 2.27}, "main_hops": [{"hop": 1, "between_forms": ["B", "B"], "atoms_that_move_A": [["Zr", 2.22]], "Zr_at_the_top": {"neighbours_A": {"Ru": [2.48, 2.5, 2.51, 2.54, 2.94, 2.94, 2.94, 2.94]}, "next_atom_beyond_those_A": 3.5, "Voronoi_volume_A3": 17.7, "Bader_charge_e": 1.56}, "top_over_its_two_ends_eV": {"r²SCAN": [0.84, 0.84]}, "top_over_the_lowest_form_eV": {"r²SCAN": 0.94}}, {"hop": 2, "between_forms": ["B", "one that isn't listed"], "atoms_that_move_A": [["Ru", 2.63]], "Ru_at_the_top": {"neighbours_A": {"Ru": [2.4, 2.45, 2.45, 2.55, 2.8, 2.8, 2.89, 2.89]}, "next_atom_beyond_those_A": 3.32, "Voronoi_volume_A3": 16.8, "Bader_charge_e": 0.03}, "top_over_the_lowest_form_eV": {"r²SCAN": 2.29}}, {"hop": 3, "between_forms": ["B", "C"], "atoms_that_move_A": [["Ru", 2.6]], "Ru_at_the_top": {"neighbours_A": {"Ru": [2.39, 2.44, 2.44, 2.56, 2.81, 2.81, 2.82, 2.82]}, "next_atom_beyond_those_A": 3.44, "Voronoi_volume_A3": 16.7, "Bader_charge_e": 0.03}, "top_over_its_two_ends_eV": {"r²SCAN": [2.26, 1.94]}, "top_over_the_lowest_form_eV": {"r²SCAN": 2.35}}], "lowest_route_in_any_direction": {"hops_in_a_repeat": 6, "repeat_A": 2.7, "highest_hop": 3, "migration_barrier_eV": {"r²SCAN": 2.35, "PBEsol": 2.42, "RPBE": 2.16}}}, {"defect": "Zr as an interstitial, or on a site beside an interstitial Ru atom", "not_calculated": "The learned potential put this defect's forms, and any routes that it found, over 1 eV above another's."}], "at_the_boundary": [{"defect": "Zr on a site", "searched": {"PET-MAD": {"starts": 23, "forms": 7}, "r²SCAN": {"forms": 3}}, "forms": [{"form": "A", "Zr": {"height_A": 1.26, "neighbours_A": {"Ru": [2.61, 2.64, 2.65, 2.7, 2.72, 2.74, 2.76, 2.81, 2.81, 2.82, 2.95, 3.11, 3.27]}, "next_atom_beyond_those_A": 3.78, "Voronoi_volume_A3": 14.8, "from_the_nearest_Ru_site_A": 0.09, "Bader_charge_e": 1.57}, "over_the_lowest_form_eV": {"r²SCAN": 0.0}}, {"form": "B", "Zr": {"height_A": 0.63, "neighbours_A": {"Ru": [2.59, 2.65, 2.65, 2.71, 2.71, 2.73, 2.76, 2.78, 2.8, 2.85, 2.98, 3.08, 3.29]}, "next_atom_beyond_those_A": 3.76, "Voronoi_volume_A3": 14.8, "from_the_nearest_Ru_site_A": 0.1, "Bader_charge_e": 1.57}, "over_the_lowest_form_eV": {"r²SCAN": 0.05}}], "lowest_form_over_the_lowest_state_of_Zr_here_eV": {"r²SCAN": 0.0, "PBEsol": 0.0, "RPBE": 0.0}}, {"defect": "Zr in place of Ru, with one Ru vacancy", "searched": {"PET-MAD": {"starts": 267, "forms": 244, "paths": 984}, "r²SCAN": {"forms": 28, "paths": 26, "further_tops_looked_at": 25}}, "forms": [{"form": "A", "Zr": {"height_A": 0.25, "neighbours_A": {"Ru": [2.57, 2.6, 2.66, 2.74, 2.85, 2.87, 2.94, 3.02, 3.14, 3.15]}, "next_atom_beyond_those_A": 3.28, "Voronoi_volume_A3": 17.9, "from_the_nearest_Ru_site_A": 0.77, "Bader_charge_e": 1.65}, "emptiest_Ru_site_before_it_was_emptied": {"height_A": 0.72, "neighbours_A": {"Ru": [2.52, 2.57, 2.61, 2.64, 2.65, 2.65, 2.66, 2.67, 2.7, 2.72, 2.99, 3.11]}, "next_atom_beyond_those_A": 3.41, "Voronoi_volume_A3": 13.7}, "nearest_atom_to_that_site_now_A": 1.75, "Zr_to_that_A": 1.75, "over_the_lowest_form_eV": {"r²SCAN": 0.0}}, {"form": "B", "Zr": {"height_A": 1.17, "neighbours_A": {"Ru": [2.59, 2.63, 2.64, 2.74, 2.8, 2.81, 2.81, 2.94, 2.95, 3.03, 3.09]}, "next_atom_beyond_those_A": 3.48, "Voronoi_volume_A3": 17.2, "from_the_nearest_Ru_site_A": 0.46, "Bader_charge_e": 1.61}, "emptiest_Ru_site_before_it_was_emptied": {"height_A": 0.72, "neighbours_A": {"Ru": [2.52, 2.57, 2.61, 2.64, 2.65, 2.65, 2.66, 2.67, 2.7, 2.72, 2.99, 3.11]}, "next_atom_beyond_those_A": 3.41, "Voronoi_volume_A3": 13.7}, "nearest_atom_to_that_site_now_A": 2.12, "Zr_to_that_A": 2.12, "over_the_lowest_form_eV": {"r²SCAN": 0.02}}, {"form": "C", "Zr": {"height_A": 0.78, "neighbours_A": {"Ru": [2.55, 2.6, 2.66, 2.77, 2.81, 2.85, 2.85, 2.86, 2.88, 3.14, 3.21]}, "next_atom_beyond_those_A": 3.36, "Voronoi_volume_A3": 17.3, "from_the_nearest_Ru_site_A": 0.58, "Bader_charge_e": 1.6}, "emptiest_Ru_site_before_it_was_emptied": {"height_A": 1.34, "neighbours_A": {"Ru": [2.57, 2.58, 2.58, 2.63, 2.67, 2.67, 2.68, 2.69, 2.69, 2.7, 2.85, 3.11]}, "next_atom_beyond_those_A": 3.41, "Voronoi_volume_A3": 13.7}, "nearest_atom_to_that_site_now_A": 2.0, "Zr_to_that_A": 2.0, "over_the_lowest_form_eV": {"r²SCAN": 0.06}}, {"form": "D", "Zr": {"height_A": 0.93, "neighbours_A": {"Ru": [2.6, 2.6, 2.68, 2.8, 2.82, 2.84, 2.85, 2.93, 3.14, 3.25]}, "next_atom_beyond_those_A": 3.28, "Voronoi_volume_A3": 17.8, "from_the_nearest_Ru_site_A": 0.7, "Bader_charge_e": 1.64}, "emptiest_Ru_site_before_it_was_emptied": {"height_A": 0.0, "neighbours_A": {"Ru": [2.58, 2.58, 2.61, 2.61, 2.65, 2.65, 2.71, 2.71, 2.78, 2.78, 2.85, 2.85]}, "next_atom_beyond_those_A": 3.63, "Voronoi_volume_A3": 13.7}, "nearest_atom_to_that_site_now_A": 1.89, "Zr_to_that_A": 1.89, "over_the_lowest_form_eV": {"r²SCAN": 0.14}}, {"form": "E", "Zr": {"height_A": 0.55, "neighbours_A": {"Ru": [2.59, 2.62, 2.65, 2.68, 2.79, 2.79, 2.8, 2.94, 3.01, 3.07, 3.08]}, "next_atom_beyond_those_A": 3.29, "Voronoi_volume_A3": 17.0, "from_the_nearest_Ru_site_A": 0.51, "Bader_charge_e": 1.6}, "emptiest_Ru_site_before_it_was_emptied": {"height_A": 0.0, "neighbours_A": {"Ru": [2.58, 2.58, 2.61, 2.61, 2.65, 2.65, 2.71, 2.71, 2.78, 2.78, 2.85, 2.85]}, "next_atom_beyond_those_A": 3.63, "Voronoi_volume_A3": 13.7}, "nearest_atom_to_that_site_now_A": 2.11, "Zr_to_that_A": 2.11, "over_the_lowest_form_eV": {"r²SCAN": 0.26}}, {"form": "F", "Zr": {"height_A": 0.69, "neighbours_A": {"Ru": [2.57, 2.58, 2.67, 2.71, 2.73, 2.78, 2.78, 2.81, 2.85, 3.04, 3.18, 3.24]}, "next_atom_beyond_those_A": 3.62, "Voronoi_volume_A3": 16.1, "from_the_nearest_Ru_site_A": 0.17, "Bader_charge_e": 1.58}, "emptiest_Ru_site_before_it_was_emptied": {"height_A": 1.34, "neighbours_A": {"Ru": [2.57, 2.58, 2.58, 2.63, 2.67, 2.67, 2.68, 2.69, 2.69, 2.7, 2.85, 3.11]}, "next_atom_beyond_those_A": 3.41, "Voronoi_volume_A3": 13.7}, "nearest_atom_to_that_site_now_A": 2.27, "Zr_to_that_A": 2.52, "over_the_lowest_form_eV": {"r²SCAN": 0.49}}, {"form": "G", "Zr": {"height_A": 0.03, "neighbours_A": {"Ru": [2.58, 2.59, 2.68, 2.68, 2.71, 2.75, 2.79, 2.8, 2.8, 2.88, 2.95, 2.99]}, "next_atom_beyond_those_A": 3.59, "Voronoi_volume_A3": 14.8, "from_the_nearest_Ru_site_A": 0.03, "Bader_charge_e": 1.57}, "emptiest_Ru_site_before_it_was_emptied": {"height_A": 0.0, "neighbours_A": {"Ru": [2.58, 2.58, 2.61, 2.61, 2.65, 2.65, 2.71, 2.71, 2.78, 2.78, 2.85, 2.85]}, "next_atom_beyond_those_A": 3.63, "Voronoi_volume_A3": 13.7}, "nearest_atom_to_that_site_now_A": 2.36, "Zr_to_that_A": 5.05, "over_the_lowest_form_eV": {"r²SCAN": 0.7}}, {"form": "H", "Zr": {"height_A": 1.88, "neighbours_A": {"Ru": [2.66, 2.66, 2.67, 2.68, 2.72, 2.77, 2.78, 2.78, 2.82, 2.87, 2.91]}, "next_atom_beyond_those_A": 3.48, "Voronoi_volume_A3": 15.7, "from_the_nearest_Ru_site_A": 0.12, "Bader_charge_e": 1.54}, "emptiest_Ru_site_before_it_was_emptied": {"height_A": 0.72, "neighbours_A": {"Ru": [2.52, 2.57, 2.61, 2.64, 2.65, 2.65, 2.66, 2.67, 2.7, 2.72, 2.99, 3.11]}, "next_atom_beyond_those_A": 3.41, "Voronoi_volume_A3": 13.7}, "nearest_atom_to_that_site_now_A": 2.45, "Zr_to_that_A": 2.58, "over_the_lowest_form_eV": {"r²SCAN": 0.76}}, {"form": "I", "Zr": {"height_A": 0.01, "neighbours_A": {"Ru": [2.64, 2.65, 2.66, 2.68, 2.7, 2.72, 2.77, 2.78, 2.78, 2.83, 2.92, 2.94]}, "next_atom_beyond_those_A": 3.63, "Voronoi_volume_A3": 14.7, "from_the_nearest_Ru_site_A": 0.03, "Bader_charge_e": 1.55}, "emptiest_Ru_site_before_it_was_emptied": {"height_A": 0.72, "neighbours_A": {"Ru": [2.52, 2.57, 2.61, 2.64, 2.65, 2.65, 2.66, 2.67, 2.7, 2.72, 2.99, 3.11]}, "next_atom_beyond_those_A": 3.41, "Voronoi_volume_A3": 13.7}, "nearest_atom_to_that_site_now_A": 2.37, "Zr_to_that_A": 4.41, "over_the_lowest_form_eV": {"r²SCAN": 0.92}}, {"form": "J", "Zr": {"height_A": 0.73, "neighbours_A": {"Ru": [2.53, 2.67, 2.69, 2.7, 2.71, 2.71, 2.72, 2.76, 2.79]}, "next_atom_beyond_those_A": 3.13, "Voronoi_volume_A3": 15.8, "from_the_nearest_Ru_site_A": 0.09, "Bader_charge_e": 1.54}, "emptiest_Ru_site_before_it_was_emptied": {"height_A": 1.94, "neighbours_A": {"Ru": [2.58, 2.62, 2.65, 2.65, 2.66, 2.67, 2.68, 2.7, 2.72, 2.72, 2.74, 2.78]}, "next_atom_beyond_those_A": 3.63, "Voronoi_volume_A3": 13.6}, "nearest_atom_to_that_site_now_A": 2.55, "Zr_to_that_A": 2.62, "over_the_lowest_form_eV": {"r²SCAN": 0.95}}], "lowest_form_over_the_lowest_state_of_Zr_here_eV": {"r²SCAN": 1.22, "PBEsol": 1.36, "RPBE": 1.16}, "main_hops": [{"hop": 1, "between_forms": ["D", "I"], "atoms_that_move_A": [["Ru", 2.27], ["Zr", 1.89]], "Zr_at_the_top": {"height_A": 0.2, "neighbours_A": {"Ru": [2.58, 2.67, 2.69, 2.72, 2.82, 2.82, 2.84, 2.84, 2.87, 2.88, 2.93, 3.08]}, "next_atom_beyond_those_A": 3.43, "Voronoi_volume_A3": 15.7, "Bader_charge_e": 1.58}, "top_over_its_two_ends_eV": {"r²SCAN": [1.4, 0.62]}, "top_over_the_lowest_form_eV": {"r²SCAN": 1.54}}, {"hop": 2, "between_forms": ["H", "J"], "atoms_that_move_A": [["Zr", 2.5]], "Zr_at_the_top": {"height_A": 1.27, "neighbours_A": {"Ru": [2.41, 2.49, 2.5, 2.55]}, "next_atom_beyond_those_A": 2.95, "Voronoi_volume_A3": 17.7, "Bader_charge_e": 1.53}, "top_over_its_two_ends_eV": {"r²SCAN": [1.1, 0.9]}, "top_over_the_lowest_form_eV": {"r²SCAN": 1.86}}, {"hop": 3, "between_forms": ["one that isn't listed", "one that isn't listed"], "atoms_that_move_A": [["Ru", 2.43]], "Ru_at_the_top": {"height_A": 0.25, "neighbours_A": {"Ru": [2.4, 2.5, 2.52, 2.55, 2.72, 2.94, 3.03, 3.04]}, "next_atom_beyond_those_A": 3.19, "Voronoi_volume_A3": 16.7, "Bader_charge_e": 0.04}, "top_over_the_lowest_form_eV": {"r²SCAN": 1.92}}, {"hop": 4, "between_forms": ["one that isn't listed", "one that isn't listed"], "atoms_that_move_A": [["Ru", 2.57]], "Ru_at_the_top": {"height_A": 0.0, "neighbours_A": {"Ru": [2.53, 2.53, 2.57, 2.57, 2.76, 2.76], "Zr": [2.62]}, "next_atom_beyond_those_A": 3.21, "Voronoi_volume_A3": 17.2, "Bader_charge_e": -0.1}, "top_over_the_lowest_form_eV": {"r²SCAN": 1.96}}, {"hop": 5, "between_forms": ["one that isn't listed", "one that isn't listed"], "atoms_that_move_A": [["Ru", 2.5]], "Ru_at_the_top": {"height_A": 0.59, "neighbours_A": {"Ru": [2.43, 2.48, 2.55, 2.6, 2.67, 2.75, 2.84, 2.89]}, "next_atom_beyond_those_A": 3.1, "Voronoi_volume_A3": 16.6, "Bader_charge_e": -0.02}, "top_over_the_lowest_form_eV": {"r²SCAN": 1.96}}, {"hop": 6, "between_forms": ["G", "I"], "atoms_that_move_A": [["Ru", 2.42]], "Ru_at_the_top": {"height_A": 0.25, "neighbours_A": {"Ru": [2.38, 2.49, 2.55, 2.56, 2.75, 2.99, 3.02, 3.03]}, "next_atom_beyond_those_A": 3.15, "Voronoi_volume_A3": 16.7, "Bader_charge_e": 0.04}, "top_over_its_two_ends_eV": {"r²SCAN": [1.26, 1.05]}, "top_over_the_lowest_form_eV": {"r²SCAN": 1.96}}, {"hop": 7, "between_forms": ["one that isn't listed", "one that isn't listed"], "atoms_that_move_A": [["Ru", 2.34]], "Ru_at_the_top": {"height_A": 0.71, "neighbours_A": {"Ru": [2.49, 2.5, 2.54, 2.62, 2.78, 2.87, 2.91, 2.91, 3.11]}, "next_atom_beyond_those_A": 3.17, "Voronoi_volume_A3": 17.0, "Bader_charge_e": 0.08}, "top_over_the_lowest_form_eV": {"r²SCAN": 1.97}}, {"hop": 8, "between_forms": ["one that isn't listed", "one that isn't listed"], "atoms_that_move_A": [["Ru", 2.44]], "Ru_at_the_top": {"height_A": 0.35, "neighbours_A": {"Ru": [2.38, 2.48, 2.52, 2.52]}, "next_atom_beyond_those_A": 2.83, "Voronoi_volume_A3": 16.9, "Bader_charge_e": -0.0}, "top_over_the_lowest_form_eV": {"r²SCAN": 1.98}}, {"hop": 9, "between_forms": ["F", "E"], "atoms_that_move_A": [["Ru", 2.67]], "Ru_at_the_top": {"height_A": 0.74, "neighbours_A": {"Ru": [2.45, 2.51, 2.62, 2.65, 2.71, 2.8, 3.03], "Zr": [2.6]}, "next_atom_beyond_those_A": 3.19, "Voronoi_volume_A3": 17.0, "Bader_charge_e": -0.12}, "top_over_its_two_ends_eV": {"r²SCAN": [1.5, 1.72]}, "top_over_the_lowest_form_eV": {"r²SCAN": 1.99}}, {"hop": 10, "between_forms": ["one that isn't listed", "one that isn't listed"], "atoms_that_move_A": [["Ru", 2.31]], "Ru_at_the_top": {"height_A": 0.65, "neighbours_A": {"Ru": [2.53, 2.54, 2.57, 2.6, 2.76, 2.86, 2.87, 2.96, 3.14]}, "next_atom_beyond_those_A": 3.22, "Voronoi_volume_A3": 17.3, "Bader_charge_e": 0.05}, "top_over_the_lowest_form_eV": {"r²SCAN": 1.99}}], "lowest_route_along_[1-100]": {"hops_in_a_repeat": 45, "repeat_A": {"[1-100]": 4.68, "[11-2-6]": 0.0}, "highest_hop": 7, "migration_barrier_eV": {"r²SCAN": 1.97, "PBEsol": 2.05, "RPBE": 1.81}}, "lowest_route_along_[11-2-6]": {"hops_in_a_repeat": 17, "repeat_A": {"[1-100]": 2.34, "[11-2-6]": 4.47}, "highest_hop": 10, "migration_barrier_eV": {"r²SCAN": 1.99, "PBEsol": 2.05, "RPBE": 1.83}}}, {"defect": "Zr as an interstitial, or on a site beside an interstitial Ru atom", "not_calculated": "The learned potential put this defect's forms, and any routes that it found, over 1 eV above another's."}], "result": {"in the perfect crystal": {"carried_in_r²SCAN_by": "Zr in place of Ru, with one Ru vacancy", "activation_energy_eV": {"r²SCAN": 4.75, "PBEsol": 5.02, "RPBE": 4.43}}, "along [1-100]": {"carried_in_r²SCAN_by": "Zr in place of Ru, with one Ru vacancy", "activation_energy_eV": {"r²SCAN": 3.19, "PBEsol": 3.41, "RPBE": 2.97}}, "along [11-2-6]": {"carried_in_r²SCAN_by": "Zr in place of Ru, with one Ru vacancy", "activation_energy_eV": {"r²SCAN": 3.2, "PBEsol": 3.41, "RPBE": 2.99}}, "segregation_energy_eV_negative_if_bound": {"r²SCAN": -0.54, "PBEsol": -0.56, "RPBE": -0.5}, "easiest_top_over_the_lowest_state_in_the_perfect_crystal_eV": {"r²SCAN": 2.65, "PBEsol": 2.85, "RPBE": 2.47}, "easiest_direction_less_the_perfect_crystal_eV": {"r²SCAN": -1.56, "PBEsol": -1.61, "RPBE": -1.46}, "agreement": "The methods agree on the sign. In r²SCAN, PBEsol and RPBE the activation energy is lower along the boundary. They span 0.15 eV, or 9% of the largest.", "with_the_segregation_energy_counted": {"about": "That difference plus the segregation energy is the change in the activation energy of the flux of Zr, while it's dilute and in equilibrium with the perfect crystal. A strongly bound one soon fills its sites, and then gains less.", "easiest_direction_less_the_perfect_crystal_eV": {"r²SCAN": -2.1, "PBEsol": -2.17, "RPBE": -1.96}, "agreement": "The methods agree on the sign. In r²SCAN, PBEsol and RPBE that flux has a lower activation energy along the boundary. They span 0.21 eV, or 10% of the largest."}, "log10_rates": {"about": "The common logarithm of (kT/h) exp(−E/kT), per second, with that activation energy as E. The prefactor is assumed, and entropies and correlation are left out, so it may be off by a few powers of ten.", "at_100_C": {"easiest direction": {"r²SCAN": -30.2, "PBEsol": -33.2, "RPBE": -27.2, "spread": 6.0}, "perfect crystal": {"r²SCAN": -51.3, "PBEsol": -54.9, "RPBE": -46.9, "spread": 8.0}}, "at_400_C": {"easiest direction": {"r²SCAN": -10.7, "PBEsol": -12.4, "RPBE": -9.1, "spread": 3.3}, "perfect crystal": {"r²SCAN": -22.4, "PBEsol": -24.4, "RPBE": -20.0, "spread": 4.4}}}}, "structures": {"of": "Zr in place of Ru, with one Ru vacancy, at the boundary, relaxed in r²SCAN", "cell_A": [[9.3673, 0.0, 0.0], [-4.6836, 8.9433, 0.0], [0.0, 0.0, 25.8807]], "boundary_at_z_A": 12.94, "symbols": "Ru Ru Ru Ru Ru Ru Ru Ru Ru Ru Ru Ru Ru Ru Ru Ru Ru Ru Ru Ru Ru Ru Ru Ru Ru Ru Ru Ru Ru Ru Ru Ru Ru Ru Ru Ru Ru Ru Ru Ru Ru Ru Ru Ru Ru Ru Ru Ru Ru Ru Ru Ru Ru Ru Ru Ru Ru Ru Ru Ru Ru Ru Ru Ru Ru Ru Ru Ru Ru Ru Ru Ru Ru Ru Ru Ru Ru Ru Ru Ru Ru Ru Ru Ru Ru Ru Ru Ru Ru Ru Ru Ru Ru Ru Ru Ru Ru Ru Ru Ru Ru Ru Ru Ru Ru Ru Ru Ru Ru Ru Ru Ru Ru Ru Ru Ru Ru Ru Ru Ru Ru Ru Ru Ru Ru Ru Ru Ru Ru Ru Ru Ru Ru Ru Ru Ru Ru Ru Ru Ru Ru Ru Ru Ru Ru Ru Ru Ru Ru Ru Ru Ru Ru Ru Ru Ru Ru Ru Zr", "lowest_form_A": [[2.34, 2.52, 0.0], [1.03, 0.38, 0.72], [0.16, 2.82, 1.34], [3.35, 0.81, 1.94], [1.33, 0.81, 23.94], [-0.16, 2.82, 24.54], [3.65, 0.38, 25.16], [0.0, 6.99, 0.0], [-1.31, 4.85, 0.72], [-2.18, 7.29, 1.34], [1.01, 5.28, 1.94], [-1.01, 5.28, 23.94], [-2.5, 7.29, 24.54], [1.31, 4.85, 25.16], [7.02, 2.52, 0.0], [5.72, 0.38, 0.72], [4.84, 2.82, 1.34], [8.03, 0.81, 1.94], [6.02, 0.81, 23.94], [4.53, 2.82, 24.54], [8.33, 0.38, 25.16], [4.68, 6.99, 0.0], [3.38, 4.85, 0.72], [2.5, 7.29, 1.34], [5.69, 5.28, 1.94], [3.68, 5.28, 23.94], [2.18, 7.29, 24.54], [5.99, 4.85, 25.16], [2.49, 3.22, 2.61], [0.96, 1.2, 3.25], [0.17, 3.65, 3.89], [3.29, 1.62, 4.54], [2.5, 4.06, 5.19], [0.94, 2.03, 5.83], [2.5, -0.01, 6.47], [3.28, 2.43, 7.1], [0.15, 0.4, 7.75], [0.93, 2.84, 8.4], [2.49, 0.81, 9.05], [-1.42, 3.25, 9.7], [0.12, 1.25, 10.33], [0.92, 3.66, 11.02], [2.49, 1.64, 11.62], [-0.01, 1.98, 12.94], [1.32, 4.12, 13.67], [2.2, 1.68, 14.28], [-0.88, 3.64, 15.03], [-0.11, 1.22, 15.57], [1.44, 3.28, 16.19], [2.19, 0.82, 16.83], [-0.92, 2.85, 17.5], [-0.15, 0.39, 18.13], [1.4, 2.44, 18.78], [2.19, 0.0, 19.41], [-0.94, 2.03, 20.05], [2.18, 4.07, 20.7], [1.39, 1.62, 21.34], [-0.17, 3.66, 22.0], [3.72, 1.2, 22.63], [2.19, 3.23, 23.27], [0.15, 7.7, 2.61], [-1.38, 5.67, 3.25], [-2.17, 8.12, 3.88], [0.95, 6.09, 4.54], [0.16, 8.53, 5.19], [-1.4, 6.5, 5.84], [0.15, 4.46, 6.47], [0.94, 6.9, 7.11], [-2.19, 4.87, 7.76], [-1.41, 7.31, 8.41], [0.14, 5.26, 9.07], [-3.76, 7.74, 9.69], [-2.23, 5.72, 10.34], [-1.37, 8.12, 11.0], [0.1, 6.07, 11.63], [-3.72, 8.62, 12.17], [-2.37, 6.6, 12.96], [-0.98, 8.66, 13.69], [-0.15, 6.14, 14.28], [-3.32, 8.14, 14.88], [-2.46, 5.71, 15.49], [-0.94, 7.75, 16.19], [-0.14, 5.32, 16.86], [-3.27, 7.31, 17.46], [-2.49, 4.89, 18.13], [-0.94, 6.92, 18.78], [-0.15, 4.47, 19.42], [-3.29, 6.51, 20.04], [-0.16, 8.54, 20.69], [-0.95, 6.1, 21.34], [-2.52, 8.13, 22.0], [1.38, 5.67, 22.63], [-0.15, 7.7, 23.28], [7.17, 3.22, 2.61], [5.64, 1.2, 3.25], [4.86, 3.65, 3.88], [7.97, 1.62, 4.54], [7.19, 4.06, 5.19], [5.62, 2.02, 5.83], [7.18, -0.01, 6.47], [7.95, 2.43, 7.12], [4.83, 0.39, 7.76], [5.6, 2.84, 8.4], [7.18, 0.8, 9.05], [3.24, 3.25, 9.7], [4.8, 1.21, 10.32], [5.56, 3.63, 10.88], [7.14, 1.59, 11.6], [3.34, 4.09, 12.22], [4.79, 2.04, 12.95], [6.9, 1.67, 14.27], [3.75, 3.68, 14.88], [4.57, 1.27, 15.56], [6.1, 3.28, 16.19], [6.88, 0.82, 16.83], [3.76, 2.86, 17.49], [4.53, 0.41, 18.13], [6.09, 2.45, 18.74], [6.87, 0.0, 19.41], [3.74, 2.04, 20.05], [6.86, 4.06, 20.69], [6.08, 1.63, 21.34], [4.51, 3.65, 21.99], [8.41, 1.2, 22.63], [6.88, 3.23, 23.27], [4.83, 7.7, 2.61], [3.3, 5.67, 3.25], [2.52, 8.12, 3.88], [5.63, 6.09, 4.54], [4.84, 8.53, 5.19], [3.28, 6.5, 5.83], [4.84, 4.46, 6.47], [5.62, 6.9, 7.1], [2.48, 4.87, 7.75], [3.26, 7.31, 8.4], [4.82, 5.3, 9.03], [0.93, 7.71, 9.7], [2.46, 5.69, 10.34], [3.32, 8.1, 10.98], [4.83, 6.1, 11.62], [0.99, 8.54, 12.2], [2.34, 6.44, 12.94], [3.68, 8.56, 13.68], [4.61, 6.07, 14.23], [1.36, 8.14, 14.88], [2.21, 5.73, 15.54], [3.76, 7.71, 16.16], [4.54, 5.28, 16.82], [1.42, 7.32, 17.47], [2.19, 4.89, 18.14], [3.74, 6.91, 18.77], [4.53, 4.48, 19.41], [1.4, 6.51, 20.05], [4.52, 8.54, 20.69], [3.74, 6.1, 21.34], [2.17, 8.13, 22.0], [6.06, 5.67, 22.63], [4.54, 7.7, 23.27], [-1.92, 4.08, 12.69]], "top_of_the_easiest_route_A": [[2.34, 2.52, 0.0], [1.03, 0.38, 0.72], [0.16, 2.82, 1.34], [3.35, 0.81, 1.94], [1.33, 0.81, 23.94], [-0.16, 2.82, 24.54], [3.65, 0.38, 25.16], [0.0, 6.99, 0.0], [-1.31, 4.85, 0.72], [-2.18, 7.29, 1.34], [1.01, 5.28, 1.94], [-1.01, 5.28, 23.94], [-2.5, 7.29, 24.54], [1.31, 4.85, 25.16], [7.02, 2.52, 0.0], [5.72, 0.38, 0.72], [4.84, 2.82, 1.34], [8.03, 0.81, 1.94], [6.02, 0.81, 23.94], [4.53, 2.82, 24.54], [8.33, 0.38, 25.16], [4.68, 6.99, 0.0], [3.38, 4.85, 0.72], [2.5, 7.29, 1.34], [5.69, 5.28, 1.94], [3.68, 5.28, 23.94], [2.18, 7.29, 24.54], [5.99, 4.85, 25.16], [2.5, 3.22, 2.61], [0.98, 1.19, 3.25], [0.2, 3.64, 3.89], [3.33, 1.61, 4.53], [2.55, 4.04, 5.18], [0.99, 2.01, 5.83], [2.56, -0.02, 6.46], [3.34, 2.42, 7.1], [0.22, 0.38, 7.76], [1.01, 2.81, 8.43], [2.57, 0.78, 9.01], [-1.32, 3.21, 9.7], [0.16, 1.17, 10.33], [0.97, 3.68, 10.97], [-1.35, 4.08, 12.28], [-0.06, 2.06, 13.03], [1.34, 4.23, 13.61], [2.13, 1.68, 14.35], [-0.98, 3.72, 14.93], [-0.19, 1.25, 15.53], [1.3, 3.31, 16.21], [2.1, 0.82, 16.82], [-1.01, 2.86, 17.48], [-0.22, 0.42, 18.12], [1.34, 2.45, 18.77], [2.13, 0.02, 19.41], [-1.0, 2.05, 20.05], [2.13, 4.08, 20.7], [1.36, 1.63, 21.34], [-0.2, 3.66, 21.99], [3.7, 1.21, 22.64], [2.18, 3.23, 23.27], [0.16, 7.69, 2.61], [-1.36, 5.66, 3.25], [-2.14, 8.12, 3.89], [0.98, 6.08, 4.54], [0.21, 8.52, 5.19], [-1.34, 6.48, 5.82], [0.21, 4.45, 6.48], [1.0, 6.88, 7.11], [-2.12, 4.84, 7.75], [-1.33, 7.29, 8.39], [0.22, 5.26, 9.03], [-3.65, 7.71, 9.69], [-2.09, 5.66, 10.33], [-1.28, 8.06, 10.97], [0.25, 6.05, 11.69], [-3.69, 8.47, 12.3], [-2.18, 6.48, 12.86], [-1.05, 8.63, 13.66], [-0.22, 6.16, 14.34], [-3.42, 8.11, 14.86], [-2.53, 5.75, 15.55], [-1.02, 7.79, 16.2], [-0.24, 5.33, 16.85], [-3.35, 7.34, 17.48], [-2.57, 4.91, 18.14], [-1.01, 6.94, 18.78], [-0.21, 4.49, 19.42], [-3.34, 6.53, 20.05], [-0.21, 8.56, 20.7], [-0.99, 6.11, 21.35], [-2.55, 8.14, 22.0], [1.36, 5.68, 22.64], [-0.16, 7.7, 23.28], [7.19, 3.22, 2.6], [5.67, 1.19, 3.25], [4.88, 3.64, 3.89], [8.01, 1.61, 4.54], [7.23, 4.04, 5.19], [5.68, 2.01, 5.84], [7.24, -0.02, 6.47], [8.03, 2.41, 7.11], [4.9, 0.38, 7.76], [5.69, 2.82, 8.4], [7.24, 0.76, 9.06], [3.37, 3.25, 9.65], [4.95, 1.17, 10.33], [5.74, 3.62, 10.99], [7.22, 1.57, 11.64], [3.48, 4.13, 12.22], [4.8, 1.99, 12.93], [6.86, 1.81, 14.29], [3.62, 3.73, 14.86], [4.5, 1.28, 15.55], [6.01, 3.33, 16.2], [6.81, 0.85, 16.82], [3.68, 2.87, 17.48], [4.46, 0.44, 18.13], [6.02, 2.46, 18.76], [6.82, 0.02, 19.42], [3.69, 2.06, 20.05], [6.81, 4.08, 20.69], [6.04, 1.64, 21.34], [4.48, 3.66, 21.99], [8.38, 1.21, 22.63], [6.86, 3.24, 23.27], [4.85, 7.7, 2.61], [3.32, 5.66, 3.25], [2.54, 8.11, 3.88], [5.67, 6.08, 4.54], [4.89, 8.52, 5.19], [3.34, 6.49, 5.83], [4.9, 4.45, 6.47], [5.69, 6.89, 7.11], [2.56, 4.87, 7.76], [3.36, 7.29, 8.4], [4.93, 5.28, 9.05], [1.01, 7.67, 9.72], [2.56, 5.65, 10.33], [3.38, 8.04, 11.05], [4.98, 6.06, 11.55], [1.06, 8.49, 12.24], [3.41, 6.23, 13.65], [3.5, 8.72, 13.59], [5.71, 4.44, 13.58], [1.32, 8.17, 14.89], [2.06, 5.72, 15.68], [3.67, 7.74, 16.11], [4.46, 5.31, 16.83], [1.33, 7.37, 17.51], [2.11, 4.9, 18.14], [3.68, 6.94, 18.77], [4.47, 4.5, 19.38], [1.34, 6.52, 20.06], [4.47, 8.55, 20.69], [3.7, 6.1, 21.34], [2.14, 8.14, 21.99], [6.04, 5.68, 22.63], [4.52, 7.7, 23.27], [2.5, 1.59, 11.67]]}, "run_times": ["search for forms and paths on the learned potential PET-MAD, 17 runs (95 to 160 atoms): 2 to 2,544 s each on 8 vCPUs (AMD EPYC, Intel Xeon).", "search for forms and paths on the learned potential PET-MAD, 2 runs (159 to 161 atoms): 3,160 to 6,108 s each on 16 vCPUs (Intel Xeon).", "force constants on the learned potential PET-MAD, from which DFT's optimiser starts, 20 runs (159 to 160 atoms): 47 to 247 s each on 8 vCPUs (AMD EPYC, Intel Xeon).", "r²SCAN relaxations of forms, paths and saddles in the DFT code, 24 runs (159 to 160 atoms): 17 to 184 s each on one H100.", "r²SCAN single point, with a search for lower electronic states, in the DFT code, 23 runs (159 to 160 atoms): 60 to 90 s each on one H100.", "PBEsol stresses of the perfect crystal, for its lattice, in the DFT code (2 atoms): 13 s on 16 vCPUs (AMD EPYC).", "PBEsol single point, with a search for lower electronic states, in the DFT code, 8 runs (159 to 160 atoms): 28 to 33 s each on one H100.", "RPBE stresses of the perfect crystal, for its lattice, in the DFT code (2 atoms): 13 s on 16 vCPUs (AMD EPYC).", "RPBE single point, with a search for lower electronic states, in the DFT code, 9 runs (159 to 160 atoms): 28 to 37 s each on one H100.", "PBEsol single point, with a search for lower electronic states, in the DFT code (160 atoms): 29 s on one H200.", "r²SCAN relaxations of forms, paths and saddles in the DFT code, 8 runs (95 to 96 atoms): 235 to 656 s each on 8 vCPUs (AMD EPYC 9755).", "r²SCAN single point, with a search for lower electronic states, in the DFT code, 8 runs (95 to 96 atoms): 676 to 1,275 s each on 8 vCPUs (AMD EPYC, AMD EPYC 9755, Intel Xeon 6975P-C).", "PBEsol single point, with a search for lower electronic states, in the DFT code, 4 runs (95 to 96 atoms): 238 to 504 s each on 8 vCPUs (AMD EPYC, AMD EPYC 9755).", "RPBE single point, with a search for lower electronic states, in the DFT code, 4 runs (95 to 96 atoms): 251 to 564 s each on 8 vCPUs (AMD EPYC, AMD EPYC 9755)."]}